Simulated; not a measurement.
{"formula": "Y6Mn2Ga", "space_group": "Immm", "property": "orbital make-up of the electronic states", "method": {"name": "r²SCAN, with Löwdin's projections of the states", "program": "our DFT code", "known_error": "In our tests on 61 crystals, our DFT code and VASP agreed within 0.05 eV on a centre and 1 point on a share nine times in ten, but another choice of orbitals often changes a share by 10 to 60% of itself, and typically moves a centre by 0.1 eV, or by 0.3 for an early metal's d and 0.7 for a metal's p."}, "notes": ["Our DFT code projects the states on free atoms' orbitals, made orthogonal by Löwdin's method, and our own script averages over energy, so counts and shares are approximate.", "A shell's centre is the mean energy of the middle 80% of its filled states, over all its element's atoms, and its marks are the means around their 10% and 90% points. Its count includes its share of the bonds, so a formally empty shell has one too.", "Energies are from the Fermi level, and states are counted down to −12 eV, or −17 for Y 4d, Ga 4s and Ga 4p. A shell may have gaps between its marks, so its centre is a mean and needn't be a level. Weight in a distant band can pull a mark far out, and the centre too.", "Densities of states are of both spins, and are converged to about 5%, except beside narrow peaks and in dips. Those at the Fermi level are averaged over about 0.1 eV, so beside a steep edge they take in its tail.", "The rest of the states lies in shells that aren't named, such as most elements' outer s, or in no orbital, as between the atoms. Most metals' empty p shells aren't projected on, so their neighbours' counts and shares take in part of that weight.", "The d shell of Y is wide enough to take in part of the neighbours' states, so its weight in the filled states and at the Fermi level can be too high.", "The remaining notes are on the crystal's structure and ground state.", "A non-collinear magnetic order, of which none was calculated, may be lower.", "r²SCAN can give a metal moments that are too large, or that the real one lacks, and can choose the wrong order."], "caution": "The crystal's structure or ground state is in some doubt; see the notes after the results.", "structure": {"cell": {"a": 9.696, "b": 9.988, "c": 9.922}, "sites": [["Y", "8l", 0, 0.2185, 0.1779], ["Y", "8m", 0.2994, 0, 0.2433], ["Y", "8n", 0.3197, 0.2697, 0], ["Mn", "4e", 0.1301, 0, 0], ["Mn", "4i", 0, 0, 0.3706], ["Ga", "2b", 0, 0.5, 0.5], ["Ga", "2d", 0.5, 0, 0.5]], "relaxed_in": "r²SCAN", "starting_structure": "a guess, made by putting other elements into another crystal's structure, and relaxing or resizing it with learned potentials"}, "values": {"filled_shells": {"Y 4d": {"electrons_per_atom": 2.1, "centre_eV": -1.24, "lower_mark_eV": -3.2, "upper_mark_eV": -0.2}, "Mn 3d": {"electrons_per_atom": 5.6, "centre_eV": -2.96, "lower_mark_eV": -3.6, "upper_mark_eV": -0.9}, "Ga 4s": {"electrons_per_atom": 1.3, "centre_eV": -6.12, "lower_mark_eV": -6.6, "upper_mark_eV": -4.0}, "Ga 4p": {"electrons_per_atom": 2.6, "centre_eV": -1.62, "lower_mark_eV": -3.1, "upper_mark_eV": -0.5}}, "states_at_the_fermi_level_per_eV_per_atom": 0.8, "mean_states_per_eV_per_atom_in_ranges_from_the_fermi_level": {"−1.5 to 0 eV": 0.99, "−0.3 to 0 eV": 0.88, "0 to 0.3 eV": 0.77, "0 to 1.5 eV": 1.14}, "shares_at_the_fermi_level_percent": {"Y 4d": 65, "Mn 3d": 16, "Ga 4p": 4, "the rest": 15}, "states_at_the_fermi_level_per_eV_per_atom_of_its_element": {"Y 4d": 0.78, "Mn 3d": 0.56, "Ga 4s": 0.017, "Ga 4p": 0.29}}, "ground_state": {"method": "r²SCAN", "program": "our DFT code", "energy_above_hull_meV_per_atom": 81, "magnetic_order": "antiferromagnetic", "kind_of_order_is_decided_in_this_method": false}, "notes_on_the_results": {"notes": ["Within 1.5 eV of the Fermi level the density of states, per eV and atom and averaged over about 0.1 eV, is highest (1.69) at the upper end of that range. Within 1.5 eV of the Fermi level it is lowest (0.57) at the lower end of that range.", "The remaining notes are on the crystal's structure and ground state.", "The magnetic order is undecided, since the lowest states are too close to rank with confidence.", "In its magnetic order, a distortion shifts atoms by up to 0.03 Å, which is averaged out in the structure that is given."]}, "run_times": {"this_property": ["Our DFT code, r²SCAN single point with density of states (36 atoms, 75 k-points, 320-point k-mesh for the density of states, spin-polarised): 10 min on 16 vCPUs (Intel Xeon)."]}}